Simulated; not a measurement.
{"property": "local vibrational modes of a defect", "host": "Hf₀.₅Zr₀.₅O₂ in hafnia's polar orthorhombic form, with Hf and Zr in alternate (001) planes", "formula": "HfZrO4", "defect": "C on a site of O paired with Mg on a site of Hf", "symbol": "C_O–Mg_Hf", "charge": "-1", "space_group_of_the_host": "Pc", "series": ["Local modes of C on a site of O paired with another defect, in Hf₀.₅Zr₀.₅O₂ in hafnia's polar orthorhombic form, with Hf and Zr in alternate (001) planes", "Local modes of C_O–Mg_Hf in Hf₀.₅Zr₀.₅O₂ in hafnia's polar orthorhombic form, with Hf and Zr in alternate (001) planes, by charge", "Local modes of C_O–Mg_Hf(-1) across hosts"], "method": "Every value is calculated by DFT, and not measured, in the plane-wave PAW program VASP 6.6.1, and is in the meta-GGA r²SCAN unless it's under another method's name. The cell has 96 sites, on the lattice of r²SCAN in our DFT code, with one mean-value k-point, a cutoff of 500 eV and the PAW files C_GW_new, Hf_sv_GW, Mg, O_GW_new and Zr_sv_GW. Its charge has a uniform background, and its forces no correction for that. Each run began with a rough one in PBEsol, from neutral atoms, whose mismatch in charge can set off a BRMIX warning there. The form and spin that it starts from were the lowest at this charge in HSE06, in a search of many sites, shapes and spins in our DFT code, on an earlier build, in which this charge is stable for some Fermi levels. That leaves out states whose carrier spreads into the host's bands. Such a search misses a lower form in about 4% of cases. r²SCAN relaxed that start, and moved the light atom (C#1) by ±0.02 Å along three axes. The other force constants began as the perfect supercell's in r²SCAN, with guessed springs for new bonds. Those that a local mode needs were then calculated, by further moves along it, until at least 95% of it lay along calculated moves. That analysis is by our own code. To compare methods, the screened hybrid HSE06 and the GGAs PBEsol and RPBE were each set to relax the defect in that cell, and to move it there along the highest of those modes, up to three (only the highest of a degenerate set), allowing for a small change in their shape. All keep that one lattice. Each method's own would change its values. There is no dispersion term, spin–orbit coupling, temperature or zero-point expansion of the lattice.", "lab_check": "For modes of heavier atoms, r²SCAN passed a check against 45 measured lines in semiconductors, with none in an oxide. It found no mode for one. Its harmonic values of the rest were 2.0% off on average and 9% at worst, and its changes between defects in one host were 8% off, with the right sign in 269 of the 270 that were over 3%. HSE06 was about 2% off, and PBEsol and RPBE 3 to 4% too low. Over both H and heavier atoms, 45 isotope shifts were 4.6% off. Most of the measured lines were read in abstracts, reviews and tables, and no mode in a gap of the host's bands was among them.", "known_error": "In 95 defects in oxides, nitrides and other crystals with wide gaps, a cell of about twice this size changed local modes by 0.5% on average and 2.6% at most, but for one that relaxed otherwise. A 2×2×2 k-mesh changed those of about 120 defects by 0.2% on average and 3% at most. Harder PAW files at 950 eV changed 115 defects' modes by 0.5% on average and 7% at most. Moving every atom changed three defects' by at most 0.2%. A mode near a band's edge can count as local in one cell and not in another, and one can be missed if it's weakly localised, above all in a gap, or if it lies mostly on a displaced neighbour. Under 1,000 cm⁻¹ HSE06's values, which come from its forces, are now and then rough. ", "definitions": "A local mode here lies outside the perfect crystal's phonon bands (over 1% above their top, or in a gap and 2.5% clear of them), and has at least 30% of its kinetic energy on the light atoms and their neighbours. The defect's other atoms may have modes of their own, which are given apart, and only where they were calculated and lie over 2% above the bands. The point group is that of the atoms within about 3 Å of the defect, to 0.05 Å. Modes that it makes degenerate are given as one, at their mean, since the cell's shape and its k-points can split them, and can lower the point group too. Wavenumbers are harmonic unless they're called anharmonic, and are for each element's commonest isotope. Whether a mode shows in infrared absorption or Raman scattering isn't calculated. A light atom's force constants and own wavenumbers are with every other atom held, along its three principal axes, and aren't lines of a spectrum. Its quartiles are those of the wavenumbers among which its kinetic energy along that axis is shared once all atoms move. Inside the host's bands these are rough, since they rest mostly on the perfect crystal's force constants, and are no sharp lines. A small v is a vacancy.", "notes": ["In the search this charge was stable over less than 0.15 eV of Fermi levels in HSE06, so it may not occur in equilibrium."], "structure_in_r²SCAN": {"shape": "One C lies 0.65 Å from a 3-fold site of O, with 1 O at 1.41 Å, 1 Hf at 2.20 Å, 1 Mg at 2.31 Å and 2 Zr at 2.32 to 2.57 Å. One Mg lies 0.34 Å from a 7-fold site of Hf, with 6 O at 1.96 to 2.36 Å and 1 C at 2.31 Å. Those two atoms are 2.31 Å apart. Of the host's other atoms, these have drawn apart: O–Hf from 2.14 to 3.01 Å.", "point_group": "C1", "atoms_Å": {"C#1": "0.000 0.000 0.000", "O#2": "-1.397 0.116 0.095", "Hf#3": "1.440 1.396 0.908", "Mg#4": "-1.240 -1.608 1.106", "Zr#5": "0.978 -1.301 -1.656", "Zr#6": "-1.416 1.308 -1.700"}, "largest_force_left_eV/Å": 0.009}, "electrons_in_r²SCAN": {"net_spin_μB": 1, "moments_in_the_atoms'_spheres_μB": {"C#1": 0.37, "O#2": 0.1, "Hf#3": 0.1}, "least_gap_within_one_spin_at_the_k_point_eV": 1.18, "energies_of_other_net_spins_above_it_unrelaxed_eV": {"3 μB": 2.37}}, "top_of_the_host's_phonon_bands_in_r²SCAN": "784 cm⁻¹, from the force constants of a perfect cell of 144 sites. Those lack the long-range field of the longest longitudinal optical waves, which may lie higher, or in a gap. Without that field a gap among the optical bands can also close, and a mode in it then isn't listed.", "local_modes": [{"r²SCAN_wavenumber_cm⁻¹": 1000, "degeneracy": 1, "lies": "28% above the host's phonon bands", "motion": "It mainly stretches O#2–C#1.", "shares_of_its_kinetic_energy": {"C#1": 0.63, "O#2": 0.35}, "moves_for_a_longest_of_1": {"C#1": "1.00 0.05 -0.04", "O#2": "-0.64 0.03 0.07"}, "changes_of_bonds_with_those_moves": {"C#1–O#2": 1.64, "C#1–Hf#3": -0.68, "C#1–Mg#4": 0.62, "C#1–Zr#5": -0.44, "C#1–Zr#6": 0.5}, "isotopes_in_r²SCAN": [{"change": "¹³C in place of ¹²C at C#1", "wavenumber_cm⁻¹": 976, "shift_cm⁻¹": -24.4}, {"change": "¹⁸O in place of ¹⁶O at O#2", "wavenumber_cm⁻¹": 981, "shift_cm⁻¹": -19.4}], "by_method_cm⁻¹": {"r²SCAN": 1000, "HSE06": 1056, "PBEsol": 1049, "RPBE": 993}, "methods'_range_as_%_of_their_mean": 6.2}], "light_atoms_in_r²SCAN": [{"atom": "C#1", "neighbours_Å": {"O#2": 1.405, "Hf#3": 2.201, "Mg#4": 2.312, "Zr#5": 2.322, "Zr#6": 2.571}, "principal_axes": [{"axis": "-0.99 -0.14 0.02", "force_constant_eV/Å²": 29.7, "own_wavenumber_cm⁻¹": 820, "quartiles_cm⁻¹": [340, 1000, 1000]}, {"axis": "-0.10 0.82 0.56", "force_constant_eV/Å²": 13.0, "own_wavenumber_cm⁻¹": 544, "quartiles_cm⁻¹": [440, 560, 610]}, {"axis": "-0.09 0.55 -0.83", "force_constant_eV/Å²": 8.21, "own_wavenumber_cm⁻¹": 431, "quartiles_cm⁻¹": [340, 430, 500]}]}], "bonds_by_method_Å": {"C#1–O#2": {"r²SCAN": 1.405, "HSE06": 1.392, "PBEsol": 1.387, "RPBE": 1.409}}, "host_crystal": {"primitive_cell_Å": ["0.0000 5.0511 0.0000", "-0.0077 0.0000 5.0781", "5.2654 0.0000 -0.0080"], "supercell_matrices": {"96 sites": [[0, 0, 2], [1, 2, 0], [-2, 0, 1]]}}, "run_times": ["r²SCAN relaxation, force constants and local modes, in VASP, in the small cell (96 atoms): 5,232 s on 16 vCPUs (AMD EPYC).", "HSE06 relaxation and displacements, in VASP, in the small cell (96 atoms): 9,805 s on 32 vCPUs (Intel Xeon).", "PBEsol relaxation and displacements, in VASP, in the small cell (96 atoms): 1,442 s on 16 vCPUs (Intel Xeon).", "RPBE relaxation and displacements, in VASP, in the small cell (96 atoms): 1,278 s on 16 vCPUs (Intel Xeon).", "r²SCAN single point at another spin, in VASP, in the small cell (96 atoms): 407 s on 16 vCPUs (AMD EPYC)."]}